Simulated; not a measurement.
{"material": "Fm-3m ZrN(100) on F-43m ZnSe(110)", "family": "metals on semiconductors and insulators", "design": {"substrate": "ZnSe", "film": "ZrN", "fit": 1}, "method": "One abrupt interface between two stoichiometric slabs in vacuum, at 0 K, with the film strained to the substrate. Indices are on the axes of each space group's standard setting. Each crystal was relaxed beforehand in r²SCAN+rVV10 in VASP. The learned potential PET-MAD ranked its faces and endings, and with D3 chose the arrangement, and but for magnetic metals and some other magnets set the film's thinning and inner displacements and each slab's far face, which DFT holds as they are. r²SCAN+rVV10 in our DFT code (PAW, 480 eV, dipole correction) relaxed up to 6 Å on each side of the interface, and the same atoms of each slab alone, for up to three pairs of endings. The values are those of the pair with the highest work of separation less the cost of its two cuts, which is the potential's less what the bare slabs gain in DFT. Band edges are those of the unstrained bulk crystals in HSE06, plus any spin–orbit shift from r²SCAN in VASP, lined up by the atoms' potentials in each slab's middle, and followed to the interface along any field there.", "check_against_measurements": {"summary": "The barriers were compared with published measurements on 249 pairs, whatever face was measured and with a pair's two barriers related by its measured gap, and were 0.45 eV off for electrons and 0.53 for holes (root mean square), with the largest misses on wide gaps. Their differences between two substrates under one metal beat predicting none, though for electrons only narrowly without the gaps of over 5 eV, but those between two metals on one substrate didn't: they were 0.44 eV off against 0.38, though 70% of those measured at 0.2 eV or more had the right sign. The works were compared with those of 62 pairs, mostly from liquid drops on ceramics or glass and then raised by 28% (the median by which the solid metals' calculated surface energies exceed their liquids' measured surface tensions), and were 0.76 J/m² too high on average, most of all on nitrides, SiC and diamond, and their differences were worse than predicting none (1.04 against 0.54 J/m²). The dipole is unchecked. Where two metals' barriers were calculated to differ by 0.65 eV or more, the measured difference was typically a third of that, so a ranking of metals is the calculation's, and may not hold in real contacts. The 25 electron barriers that were calculated at 0.6 eV or less, with 1.5 eV or more for holes, were 0.5 eV too low on average. About a fifth of the library was added after this comparison: most of its magnets, ordered alloys and semimetals, every crystal of over 24 atoms, and those with Pr, Nd or a noble gas. Eleven electron barriers with those metals, seven of them Cr's, were then 0.77 eV off, or 0.43 without Cr on BN, which was 2.2 eV too low. Three more were stopped unfinished.", "properties": {"electron barrier": {"bar": "missed, with an error in a change of substrate of 0.63 eV, against a bar of 0.40 and 1.31 for predicting no change", "least_change_taken_as_resolved": "0.65 eV"}, "hole barrier": {"bar": "missed, with an error in a change of substrate of 0.80 eV, against a bar of 0.40 and 1.71 for predicting no change", "least_change_taken_as_resolved": "0.8 eV"}}, "failed": {"a barrier's change between two metals on one substrate": "an error of 0.44 eV, against a bar of 0.40 and 0.38 for predicting no change", "work of separation": "an error in a change of 1.04 J/m², against a bar of 0.45 and 0.54 for predicting no change"}}, "known_limit": "Against measurements of liquid metals on crystals with a gap, this method's works of separation did worse than predicting no change. They are those of ideal, clean faces, and can be many times the measured ones, above all on diamond, SiC and nitrides. Our DFT code often warns that a k-mesh, which is shifted off Γ, lacks the crystal's symmetry. For 107 bulk crystals with that warning, the HSE06 gaps were within 0.1 eV of VASP's. Its effect on the slabs is untested.", "warnings": ["Nothing tests how far the two crystals would react in time, or whether this interface could be grown. Other faces, endings or oxygen contents can give very different values."], "substrate": {"formula": "ZnSe", "space_group": "F-43m", "lattice_lengths_A": [5.645, 5.645, 5.645], "face": "(110)", "cells_in_the_ending": 1, "outer_planes_before_relaxing": "ZnSe, ZnSe at 2.0 Å", "on_the_relaxed_bare_face": "each element's outermost atom lies at a depth of 0.0 Å for Se and 0.6 Å for Zn", "hse06_gap_eV": 2.34, "r2scan_rvv10_gap_without_spin_orbit_coupling_eV": 1.87, "spin_orbit_coupling_included": true, "bare_ionisation_energy_eV": 6.18, "bare_electron_affinity_eV": 3.84}, "film": {"formula": "ZrN", "space_group": "Fm-3m", "lattice_lengths_A": [4.58, 4.58, 4.58], "face": "(100)", "cells_in_the_ending": 1, "outer_planes_before_relaxing": "ZrN, ZrN at 2.3 Å", "on_the_relaxed_bare_face": "each element's outermost atom lies at a depth of 0.0 Å for N and 0.2 Å for Zr", "note": "The lattice lengths are the unstrained crystal's, and the bare levels the strained film's.", "bare_work_function_eV": 2.16}, "fit": "11 cells of ZrN(100) on 5 of ZnSe(110), with [01-2] along [1-11], in 112.7 Å² and 232 atoms; the film is strained by +2.6% and −4.8% in the plane and +0.6% along its normal", "values": {"electron_barrier_eV": 0.55, "hole_barrier_eV": 1.79, "work_of_separation_J_per_m2": 1.0, "shortest_distance_across_A": 2.74, "interface_dipole_eV": -2.23}, "standard_errors": {}, "definitions": {"electron_barrier_eV": "The substrate's conduction edge less the Fermi level.", "hole_barrier_eV": "The Fermi level less the substrate's valence edge.", "work_of_separation_J_per_m2": "The energy to part the interface into two relaxed slabs, with the film still strained.", "shortest_distance_across_A": "The shortest distance between an atom of the substrate and one of the film.", "interface_dipole_eV": "How far joining raises the film's levels against the substrate's, from where a common vacuum level puts them."}, "search": ["the learned potential PET-MAD, with D3's dispersion, relaxed 32 placings, and has a work of separation of 0.94 J/m² for this one", "ZnSe ends, before relaxing and in one cell of its face, in ZnSe, ZnSe at 2.0 Å", "ZrN ends, before relaxing and in one cell of its face, in ZrN, ZrN at 2.3 Å"], "other_endings": [], "bonding": "shortest distance across 2.74 Å (Zr–Zn, the film's atom first); contacts within 1.17 times their covalent radii and 0.7 Å of both atoms' shortest: Zr–Zn 4.4 per nm² at 2.74–3.06 Å, Zr–Se 6.2 per nm² at 2.80–3.03 Å", "structure": {"cell_A": [[-7.983, 5.645, 0.0], [-3.991, -11.289, 0.0], [0.0, 0.0, 46.08]], "symbols": "Zn Se Zn Se Zn Se Zn Se Zn Se Zn Se Zn Se Zn Se Zn Se Zn Se Zn Se Zn Se Zn Se Zn Se Zn Se Zn Se Zn Se Zn Se Zn Se Zn Se Zn Se Zn Se Zn Se Zn Se Zn Se Zn Se Zn Se Zn Se Zn Se Zn Se Zn Se Zn Se Zn Se Zn Se Zn Se Zn Se Zn Se Zn Se Zn Se Zn Se Zn Se Zn Se Zn Se Zn Se Zn Se Zn Se Zn Se Zn Se Zn Se Zn Se Zr N Zr N Zr N Zr N Zr N Zr N Zr N Zr N Zr N Zr N Zr N Zr N Zr N Zr N Zr N Zr N Zr N Zr N Zr N Zr N Zr N Zr N Zr N Zr N Zr N Zr N Zr N Zr N Zr N Zr N Zr N Zr N Zr N Zr N Zr N Zr N Zr N Zr N Zr N Zr N Zr N Zr N Zr N Zr N Zr N Zr N Zr N Zr N Zr N Zr N Zr N Zr N Zr N Zr N Zr N Zr N Zr N Zr N Zr N Zr N Zr N Zr N Zr N Zr N Zr N Zr N", "substrate_atoms": 100, "positions_from_the_learned_potential_A": [[-5.99, -2.41, 7.42], [-3.99, -1.29, 6.79], [-7.98, -5.66, 8.86], [-5.99, -4.24, 8.96], [-5.99, -2.81, 10.96], [-7.98, -1.39, 10.92], [-7.98, -5.64, 12.93], [-5.99, -4.23, 12.93], [-5.99, -2.82, 14.92], [-7.98, -1.41, 14.92], [-7.98, -5.64, 16.92], [-5.99, -4.23, 16.92], [-5.99, -2.82, 18.92], [-7.98, -1.41, 18.92], [-8.01, -5.66, 20.89], [-6.01, -4.25, 20.91], [-6.02, -2.77, 22.83], [-7.98, -1.34, 22.9], [-8.07, -5.76, 24.91], [-6.12, -4.17, 24.89], [-5.99, 3.24, 7.42], [-7.99, -6.93, 6.79], [-7.98, -0.01, 8.86], [-5.99, 1.41, 8.96], [-5.99, 2.83, 10.96], [-7.98, 4.25, 10.92], [-7.98, -0.0, 12.93], [-5.99, 1.41, 12.93], [-5.99, 2.82, 14.92], [-7.98, 4.23, 14.92], [-7.98, -0.0, 16.92], [-5.99, 1.41, 16.92], [-5.99, 2.82, 18.92], [-7.98, 4.23, 18.92], [-7.96, 0.02, 20.88], [-5.99, 1.44, 20.95], [-5.92, 2.71, 23.04], [-7.93, 4.19, 22.89], [-7.92, -0.35, 25.16], [-6.14, 1.47, 25.1], [-2.0, -2.41, 7.42], [-7.99, 4.36, 6.79], [-3.99, -5.66, 8.86], [-2.0, -4.24, 8.96], [-1.99, -2.81, 10.96], [-3.99, -1.39, 10.92], [-3.99, -5.64, 12.93], [-2.0, -4.23, 12.93], [-2.0, -2.82, 14.92], [-3.99, -1.41, 14.92], [-3.99, -5.64, 16.92], [-2.0, -4.23, 16.92], [-2.0, -2.82, 18.92], [-3.99, -1.41, 18.92], [-4.0, -5.64, 20.88], [-1.99, -4.25, 20.92], [-1.99, -2.78, 22.84], [-4.01, -1.43, 22.79], [-4.06, -5.24, 24.43], [-2.19, -3.93, 25.03], [-5.99, -8.05, 7.42], [-3.99, -6.93, 6.79], [-3.99, -0.01, 8.86], [-2.0, 1.41, 8.96], [-5.99, -8.46, 10.96], [-7.98, -7.04, 10.92], [-3.99, -0.0, 12.93], [-2.0, 1.41, 12.93], [-5.99, -8.47, 14.92], [-7.98, -7.06, 14.92], [-3.99, -0.0, 16.92], [-2.0, 1.41, 16.92], [-5.99, -8.47, 18.92], [-7.98, -7.06, 18.92], [-3.99, 0.05, 20.85], [-5.97, -9.87, 20.94], [-6.03, -8.48, 22.94], [-8.0, -7.09, 22.89], [-3.83, -0.63, 25.07], [-2.11, 1.38, 24.94], [-9.98, -2.41, 7.42], [-7.99, -1.29, 6.79], [-7.98, 5.63, 8.86], [-9.98, -4.24, 8.96], [-9.98, -2.81, 10.96], [-3.99, -7.04, 10.92], [0.0, 0.0, 12.93], [-9.98, -4.23, 12.93], [-9.98, -2.82, 14.92], [-3.99, -7.06, 14.92], [0.0, 0.0, 16.92], [-9.98, -4.23, 16.92], [-9.98, -2.82, 18.92], [-3.99, -7.06, 18.92], [-7.97, 5.63, 20.89], [-9.99, -4.23, 20.93], [-9.93, -2.73, 22.84], [-4.01, -7.06, 22.91], [-4.02, -10.91, 24.39], [-9.98, -4.11, 24.87], [-2.79, -0.12, 39.07], [-6.42, -9.1, 39.29], [-0.61, -0.37, 36.88], [-2.79, -0.12, 36.91], [-2.79, -0.11, 34.59], [-3.15, -2.42, 34.59], [-0.61, -0.37, 32.29], [-2.79, -0.11, 32.29], [-2.81, -0.14, 30.0], [-0.62, -0.38, 29.94], [-0.62, -0.37, 27.79], [-2.77, -0.08, 27.79], [-5.33, -2.17, 39.07], [-4.97, 0.14, 39.29], [-3.15, -2.43, 36.88], [-5.33, -2.17, 36.91], [-5.33, -2.17, 34.59], [-5.69, -4.48, 34.59], [-3.15, -2.42, 32.29], [-5.33, -2.17, 32.29], [-5.32, -2.16, 29.97], [-3.16, -2.42, 29.86], [-3.15, -2.42, 27.44], [-5.35, -2.19, 27.73], [-7.14, 0.4, 39.07], [-6.78, 2.71, 39.29], [-4.97, 0.14, 36.88], [-7.14, 0.4, 36.91], [-7.14, 0.4, 34.59], [-7.51, -1.91, 34.59], [-4.97, 0.14, 32.29], [-7.14, 0.4, 32.29], [-7.15, 0.4, 30.0], [-4.97, 0.14, 29.89], [-4.97, 0.16, 27.56], [-7.13, 0.43, 27.84], [-0.98, -2.68, 39.07], [-0.61, -0.37, 39.29], [-6.78, 2.71, 36.88], [-0.97, -2.68, 36.91], [-0.97, -2.68, 34.59], [-9.32, 0.65, 34.59], [-6.78, 2.71, 32.29], [-0.97, -2.68, 32.29], [-0.99, -2.69, 29.98], [-6.78, 2.7, 29.91], [-6.76, 2.7, 27.63], [-0.96, -2.65, 27.71], [-6.06, -6.79, 39.07], [-5.69, -4.48, 39.29], [-3.88, -7.04, 36.88], [-6.05, -6.79, 36.91], [-6.05, -6.79, 34.59], [-6.42, -9.1, 34.59], [-3.88, -7.04, 32.29], [-6.05, -6.79, 32.29], [-6.07, -6.78, 30.0], [-3.88, -7.04, 29.95], [-3.89, -7.06, 27.81], [-6.05, -6.8, 27.65], [-7.87, -4.22, 39.07], [-7.51, -1.91, 39.29], [-5.69, -4.48, 36.88], [-7.87, -4.22, 36.91], [-7.87, -4.22, 34.59], [-8.23, -6.53, 34.59], [-5.69, -4.48, 32.29], [-7.87, -4.22, 32.29], [-7.87, -4.23, 30.01], [-5.69, -4.47, 29.93], [-5.71, -4.48, 27.66], [-7.87, -4.19, 27.75], [-9.68, -1.66, 39.07], [-9.32, 0.65, 39.29], [-7.51, -1.91, 36.88], [-9.68, -1.66, 36.91], [-9.68, -1.65, 34.59], [-10.05, -3.96, 34.59], [-7.51, -1.91, 32.29], [-9.68, -1.65, 32.29], [-9.68, -1.65, 30.0], [-7.51, -1.9, 29.9], [-7.53, -1.92, 27.65], [-9.72, -1.69, 27.71], [-3.52, -4.74, 39.07], [-3.15, -2.42, 39.29], [-9.32, 0.65, 36.88], [-3.51, -4.74, 36.91], [-3.51, -4.73, 34.59], [-3.88, -7.04, 34.59], [-9.32, 0.65, 32.29], [-3.51, -4.73, 32.29], [-3.51, -4.72, 29.99], [-9.32, 0.66, 29.89], [-9.33, 0.62, 27.55], [-3.54, -4.76, 27.73], [-4.6, 2.45, 39.07], [-8.23, -6.53, 39.29], [-6.42, -9.1, 36.88], [-4.6, 2.45, 36.91], [-4.6, 2.45, 34.59], [-4.97, 0.14, 34.59], [-6.42, -9.1, 32.29], [-4.6, 2.45, 32.29], [-4.6, 2.45, 30.01], [-6.42, -9.11, 29.94], [-6.39, -9.09, 27.68], [-4.57, 2.47, 27.74], [-10.41, -6.27, 39.07], [-10.05, -3.96, 39.29], [-8.23, -6.53, 36.88], [-10.41, -6.27, 36.91], [-10.41, -6.27, 34.59], [-6.78, 2.71, 34.59], [-8.23, -6.53, 32.29], [-10.41, -6.27, 32.29], [-10.4, -6.28, 30.0], [-8.23, -6.53, 29.94], [-8.24, -6.57, 27.7], [-10.43, -6.3, 27.65], [-4.24, -9.35, 39.07], [-3.88, -7.04, 39.29], [-10.05, -3.97, 36.88], [-4.24, -9.35, 36.91], [-4.24, -9.35, 34.59], [-0.61, -0.37, 34.59], [-10.05, -3.96, 32.29], [-4.24, -9.35, 32.29], [-4.24, -9.36, 30.02], [-10.04, -3.97, 29.95], [-10.05, -3.96, 27.67], [-4.22, -9.35, 27.74]], "relaxed_positions_A": [[-5.99, -2.41, 7.42], [-3.99, -1.29, 6.79], [-7.98, -5.66, 8.86], [-5.99, -4.24, 8.96], [-5.99, -2.81, 10.96], [-7.98, -1.39, 10.92], [-7.98, -5.64, 12.93], [-5.99, -4.23, 12.93], [-5.99, -2.82, 14.92], [-7.98, -1.41, 14.92], [-7.98, -5.64, 16.92], [-5.99, -4.23, 16.92], [-5.99, -2.82, 18.92], [-7.98, -1.41, 18.92], [-8.0, -5.64, 20.9], [-6.01, -4.23, 20.91], [-6.02, -2.78, 22.88], [-7.98, -1.33, 22.89], [-8.08, -5.99, 25.05], [-6.15, -4.19, 24.9], [-5.99, 3.24, 7.42], [-7.99, -6.93, 6.79], [-7.98, -0.01, 8.86], [-5.99, 1.41, 8.96], [-5.99, 2.83, 10.96], [-7.98, 4.25, 10.92], [-7.98, 0.0, 12.93], [-5.99, 1.41, 12.93], [-5.99, 2.82, 14.92], [-7.98, 4.23, 14.92], [-7.98, 0.0, 16.92], [-5.99, 1.41, 16.92], [-5.99, 2.82, 18.92], [-7.98, 4.23, 18.92], [-7.96, 0.02, 20.88], [-5.99, 1.44, 20.94], [-5.92, 2.72, 23.04], [-7.93, 4.21, 22.91], [-7.94, -0.32, 25.15], [-6.13, 1.45, 25.1], [-2.0, -2.41, 7.42], [-7.99, 4.36, 6.79], [-3.99, -5.66, 8.86], [-2.0, -4.24, 8.96], [-1.99, -2.81, 10.96], [-3.99, -1.39, 10.92], [-3.99, -5.64, 12.93], [-2.0, -4.23, 12.93], [-2.0, -2.82, 14.92], [-3.99, -1.41, 14.92], [-3.99, -5.64, 16.92], [-2.0, -4.23, 16.92], [-2.0, -2.82, 18.92], [-3.99, -1.41, 18.92], [-4.02, -5.64, 20.89], [-2.0, -4.24, 20.91], [-1.98, -2.77, 22.86], [-4.0, -1.42, 22.79], [-4.06, -5.15, 24.39], [-2.14, -3.93, 25.04], [-5.99, -8.05, 7.42], [-3.99, -6.93, 6.79], [-3.99, -0.01, 8.86], [-2.0, 1.41, 8.96], [-5.99, -8.46, 10.96], [-7.98, -7.04, 10.92], [-3.99, 0.0, 12.93], [-2.0, 1.41, 12.93], [-5.99, -8.47, 14.92], [-7.98, -7.06, 14.92], [-3.99, 0.0, 16.92], [-2.0, 1.41, 16.92], [-5.99, -8.47, 18.92], [-7.98, -7.06, 18.92], [-3.99, 0.06, 20.86], [-5.96, -9.87, 20.93], [-6.06, -8.47, 22.95], [-8.01, -7.07, 22.84], [-3.86, -0.64, 25.08], [-2.13, 1.36, 24.95], [-9.98, -2.41, 7.42], [-7.99, -1.29, 6.79], [-7.98, 5.63, 8.86], [-9.98, -4.24, 8.96], [-9.98, -2.81, 10.96], [-3.99, -7.04, 10.92], [0.0, 0.0, 12.93], [-9.98, -4.23, 12.93], [-9.98, -2.82, 14.92], [-3.99, -7.06, 14.92], [0.0, 0.0, 16.92], [-9.98, -4.23, 16.92], [-9.98, -2.82, 18.92], [-3.99, -7.06, 18.92], [-7.96, 5.64, 20.9], [-9.99, -4.2, 20.93], [-9.93, -2.72, 22.89], [-4.02, -7.04, 22.92], [-4.0, -10.84, 24.37], [-9.96, -4.12, 24.88], [-2.79, -0.12, 39.1], [-6.42, -9.1, 39.32], [-0.61, -0.38, 36.91], [-2.79, -0.12, 36.94], [-2.79, -0.12, 34.62], [-3.15, -2.43, 34.62], [-0.61, -0.38, 32.32], [-2.79, -0.12, 32.32], [-2.81, -0.14, 30.03], [-0.61, -0.38, 29.96], [-0.61, -0.36, 27.81], [-2.76, -0.09, 27.84], [-5.33, -2.17, 39.1], [-4.97, 0.14, 39.32], [-3.15, -2.43, 36.91], [-5.33, -2.17, 36.94], [-5.33, -2.17, 34.62], [-5.69, -4.48, 34.62], [-3.15, -2.43, 32.32], [-5.33, -2.17, 32.32], [-5.32, -2.17, 30.01], [-3.15, -2.42, 29.88], [-3.17, -2.42, 27.47], [-5.35, -2.2, 27.77], [-7.14, 0.39, 39.1], [-6.78, 2.7, 39.32], [-4.97, 0.14, 36.91], [-7.14, 0.39, 36.94], [-7.14, 0.39, 34.62], [-7.51, -1.92, 34.62], [-4.97, 0.14, 32.32], [-7.14, 0.39, 32.32], [-7.14, 0.4, 30.03], [-4.97, 0.13, 29.91], [-4.96, 0.14, 27.57], [-7.12, 0.44, 27.87], [-0.98, -2.69, 39.1], [-0.61, -0.38, 39.32], [-6.78, 2.7, 36.91], [-0.98, -2.69, 36.94], [-0.97, -2.69, 34.62], [-9.32, 0.65, 34.62], [-6.78, 2.7, 32.32], [-0.97, -2.69, 32.32], [-0.99, -2.7, 30.02], [-6.78, 2.7, 29.92], [-6.76, 2.67, 27.64], [-0.96, -2.65, 27.75], [-6.06, -6.79, 39.1], [-5.69, -4.48, 39.32], [-3.88, -7.05, 36.91], [-6.06, -6.79, 36.94], [-6.05, -6.79, 34.62], [-6.42, -9.1, 34.62], [-3.88, -7.05, 32.32], [-6.05, -6.79, 32.32], [-6.07, -6.79, 30.04], [-3.88, -7.04, 29.96], [-3.89, -7.07, 27.82], [-6.04, -6.8, 27.73], [-7.87, -4.23, 39.1], [-7.51, -1.92, 39.32], [-5.69, -4.48, 36.91], [-7.87, -4.23, 36.94], [-7.87, -4.22, 34.62], [-8.23, -6.53, 34.62], [-5.69, -4.48, 32.32], [-7.87, -4.22, 32.32], [-7.87, -4.22, 30.04], [-5.69, -4.48, 29.93], [-5.71, -4.48, 27.67], [-7.88, -4.19, 27.81], [-9.68, -1.66, 39.1], [-9.32, 0.65, 39.32], [-7.51, -1.92, 36.91], [-9.68, -1.66, 36.94], [-9.68, -1.66, 34.62], [-10.05, -3.97, 34.62], [-7.51, -1.92, 32.32], [-9.68, -1.66, 32.32], [-9.67, -1.65, 30.04], [-7.5, -1.91, 29.91], [-7.53, -1.9, 27.65], [-9.72, -1.7, 27.77], [-3.52, -4.74, 39.1], [-3.15, -2.43, 39.32], [-9.32, 0.65, 36.91], [-3.52, -4.74, 36.94], [-3.51, -4.74, 34.62], [-3.88, -7.05, 34.62], [-9.32, 0.65, 32.32], [-3.51, -4.74, 32.32], [-3.51, -4.71, 30.02], [-9.33, 0.64, 29.9], [-9.31, 0.62, 27.57], [-3.54, -4.76, 27.77], [-4.6, 2.44, 39.1], [-8.23, -6.53, 39.32], [-6.42, -9.1, 36.91], [-4.6, 2.44, 36.94], [-4.6, 2.45, 34.62], [-4.97, 0.14, 34.62], [-6.42, -9.1, 32.32], [-4.6, 2.45, 32.32], [-4.6, 2.43, 30.05], [-6.41, -9.1, 29.94], [-6.4, -9.1, 27.67], [-4.57, 2.46, 27.8], [-10.41, -6.28, 39.1], [-10.05, -3.97, 39.32], [-8.23, -6.54, 36.91], [-10.41, -6.28, 36.94], [-10.41, -6.28, 34.62], [-6.78, 2.7, 34.62], [-8.23, -6.53, 32.32], [-10.41, -6.28, 32.32], [-10.39, -6.29, 30.04], [-8.23, -6.54, 29.97], [-8.24, -6.58, 27.72], [-10.42, -6.31, 27.73], [-4.24, -9.36, 39.1], [-3.88, -7.05, 39.32], [-10.05, -3.97, 36.91], [-4.24, -9.36, 36.94], [-4.24, -9.36, 34.62], [-0.61, -0.38, 34.62], [-10.05, -3.97, 32.32], [-4.24, -9.36, 32.32], [-4.24, -9.36, 30.05], [-10.05, -3.97, 29.95], [-10.04, -3.97, 27.68], [-4.23, -9.36, 27.79]], "largest_force_eV_per_A": 0.058}, "run_times": ["structure search with the learned potential PET-MAD and D3 (232 atoms): 312 s on 16 vCPUs (AMD EPYC).", "r²SCAN+rVV10 potentials and edges of a bulk crystal in our DFT code (2 atoms): 5 s on 16 vCPUs (Intel Xeon).", "HSE06 band edges of a bulk crystal in our DFT code (2 atoms): 6 s on 16 vCPUs (AMD EPYC).", "r²SCAN+rVV10 relaxation of a slab in our DFT code, 3 runs (100 to 232 atoms): 69 to 724 s each on 16 vCPUs (AMD EPYC).", "r²SCAN+rVV10 single point of a slab in our DFT code (232 atoms): 617 s on 60 vCPUs (Intel Xeon).", "r²SCAN+rVV10 single point of a slab in our DFT code, 2 runs (100 to 132 atoms): 154 to 225 s each on 16 vCPUs (AMD EPYC)."]}